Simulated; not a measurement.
{"material": "C2/m TaSb₂(20-1) on I4/mmm Ba₂ZrS₄(001)", "family": "metals on semiconductors and insulators", "design": {"substrate": "Ba2ZrS4", "film": "TaSb2", "fit": 1}, "method": "One abrupt interface between two stoichiometric slabs in vacuum, at 0 K, with the film strained to the substrate. Indices are on the axes of each space group's standard setting. Each crystal was relaxed beforehand in r²SCAN+rVV10 in VASP. The learned potential PET-MAD ranked its faces and endings, and with D3 chose the arrangement, and but for magnetic metals and some other magnets set the film's thinning and inner displacements and each slab's far face, which DFT holds as they are. r²SCAN+rVV10 in our DFT code (PAW, 480 eV, dipole correction) relaxed up to 6 Å on each side of the interface, and the same atoms of each slab alone, for up to three pairs of endings. The values are those of the pair with the highest work of separation less the cost of its two cuts, which is the potential's less what the bare slabs gain in DFT. Band edges are those of the unstrained bulk crystals in HSE06, plus any spin–orbit shift from r²SCAN in VASP, lined up by the atoms' potentials in each slab's middle, and followed to the interface along any field there.", "check_against_measurements": {"summary": "The barriers were compared with published measurements on 249 pairs, whatever face was measured and with a pair's two barriers related by its measured gap, and were 0.45 eV off for electrons and 0.53 for holes (root mean square), with the largest misses on wide gaps. Their differences between two substrates under one metal beat predicting none, though for electrons only narrowly without the gaps of over 5 eV, but those between two metals on one substrate didn't: they were 0.44 eV off against 0.38, though 70% of those measured at 0.2 eV or more had the right sign. The works were compared with those of 62 pairs, mostly from liquid drops on ceramics or glass and then raised by 28% (the median by which the solid metals' calculated surface energies exceed their liquids' measured surface tensions), and were 0.76 J/m² too high on average, most of all on nitrides, SiC and diamond, and their differences were worse than predicting none (1.04 against 0.54 J/m²). The dipole is unchecked. Where two metals' barriers were calculated to differ by 0.65 eV or more, the measured difference was typically a third of that, so a ranking of metals is the calculation's, and may not hold in real contacts. The 25 electron barriers that were calculated at 0.6 eV or less, with 1.5 eV or more for holes, were 0.5 eV too low on average. About a fifth of the library was added after this comparison: most of its magnets, ordered alloys and semimetals, every crystal of over 24 atoms, and those with Pr, Nd or a noble gas. Eleven electron barriers with those metals, seven of them Cr's, were then 0.77 eV off, or 0.43 without Cr on BN, which was 2.2 eV too low. Three more were stopped unfinished.", "properties": {"electron barrier": {"bar": "missed, with an error in a change of substrate of 0.63 eV, against a bar of 0.40 and 1.31 for predicting no change", "least_change_taken_as_resolved": "0.65 eV"}, "hole barrier": {"bar": "missed, with an error in a change of substrate of 0.80 eV, against a bar of 0.40 and 1.71 for predicting no change", "least_change_taken_as_resolved": "0.8 eV"}}, "failed": {"a barrier's change between two metals on one substrate": "an error of 0.44 eV, against a bar of 0.40 and 0.38 for predicting no change", "work of separation": "an error in a change of 1.04 J/m², against a bar of 0.45 and 0.54 for predicting no change"}}, "known_limit": "Against measurements of liquid metals on crystals with a gap, this method's works of separation did worse than predicting no change. They are those of ideal, clean faces, and can be many times the measured ones, above all on diamond, SiC and nitrides. Our DFT code often warns that a k-mesh, which is shifted off Γ, lacks the crystal's symmetry. For 107 bulk crystals with that warning, the HSE06 gaps were within 0.1 eV of VASP's. Its effect on the slabs is untested.", "warnings": ["Nothing tests how far the two crystals would react in time, or whether this interface could be grown. Other faces, endings or oxygen contents can give very different values."], "caution": "Some of these results are doubtful; see the notes after them.", "substrate": {"formula": "Ba2ZrS4", "space_group": "I4/mmm", "lattice_lengths_A": [4.958, 4.958, 15.764], "face": "(001)", "cells_in_the_ending": 1, "outer_planes_before_relaxing": "S, Ba at 0.3 Å, ZrS₂ at 2.6 Å", "on_the_relaxed_bare_face": "each element's outermost atom lies at a depth of 0.0 Å for S, 0.4 Å for Ba and 2.5 Å for Zr", "hse06_gap_eV": 1.36, "r2scan_rvv10_gap_without_spin_orbit_coupling_eV": 0.9, "spin_orbit_coupling_included": true, "bare_ionisation_energy_eV": 4.91, "bare_electron_affinity_eV": 3.55}, "film": {"formula": "TaSb2", "space_group": "C2/m", "lattice_lengths_A": [10.245, 3.672, 8.328], "face": "(20-1)", "cells_in_the_ending": 1, "outer_planes_before_relaxing": "Sb, Sb at 0.3 Å, Ta at 1.0 Å, Ta at 2.1 Å", "on_the_relaxed_bare_face": "each element's outermost atom lies at a depth of 0.0 Å for Sb and 1.1 Å for Ta", "note": "The lattice lengths are the unstrained crystal's, and the bare levels the strained film's.", "bare_work_function_eV": 4.88}, "fit": "4 cells of TaSb₂(20-1) on 4 of Ba₂ZrS₄(001), with [010] along [1-10], in 98.3 Å² and 156 atoms; the film is strained by −3.1% and −4.5% in the plane and +2.7% along its normal", "values": {"electron_barrier_eV": -0.05, "hole_barrier_eV": 1.42, "work_of_separation_J_per_m2": 0.47, "shortest_distance_across_A": 2.49, "interface_dipole_eV": 1.38}, "standard_errors": {"electron_barrier_eV": 0.2, "hole_barrier_eV": 0.2, "interface_dipole_eV": 0.2}, "definitions": {"electron_barrier_eV": "The substrate's conduction edge less the Fermi level.", "hole_barrier_eV": "The Fermi level less the substrate's valence edge.", "work_of_separation_J_per_m2": "The energy to part the interface into two relaxed slabs, with the film still strained.", "shortest_distance_across_A": "The shortest distance between an atom of the substrate and one of the film.", "interface_dipole_eV": "How far joining raises the film's levels against the substrate's, from where a common vacuum level puts them.", "standard_errors": "Rough allowances for tied endings, a field in a slab, charge in r²SCAN's bands or a semimetal's gap on the k-mesh. They aren't statistical, and leave out the method's own error."}, "search": ["the learned potential PET-MAD, with D3's dispersion, relaxed 32 placings, and has a work of separation of 0.52 J/m² for this one", "Ba₂ZrS₄ ends, before relaxing and in one cell of its face, in S, Ba at 0.3 Å, ZrS₂ at 2.6 Å", "TaSb₂ ends, before relaxing and in one cell of its face, in Sb, Sb at 0.3 Å, Ta at 1.0 Å, Ta at 2.1 Å"], "other_endings": [], "bonding": "shortest distance across 2.49 Å (Sb–S, the film's atom first); contacts within 1.17 times their covalent radii and 0.7 Å of both atoms' shortest: Sb–S 1.0 per nm² at 2.49 Å, Sb–Ba 7.1 per nm² at 3.45–4.02 Å, Ta–Ba 1.0 per nm² at 4.19 Å", "structure": {"cell_A": [[4.958, 4.958, 0.0], [-9.917, 9.917, 0.0], [0.0, 0.0, 50.4]], "symbols": "S Ba Zr S S Ba S S Ba Zr S S Ba S S Ba Zr S S Ba S S Ba Zr S S Ba S S Ba Zr S S Ba S S Ba Zr S S Ba S S Ba Zr S S Ba S S Ba Zr S S Ba S S Ba Zr S S Ba S S Ba Zr S S Ba S S Ba Zr S S Ba S S Ba Zr S S Ba S Sb Sb Ta Ta Sb Sb Sb Sb Ta Ta Sb Sb Sb Sb Ta Ta Sb Sb Sb Sb Ta Ta Sb Sb Sb Sb Ta Ta Sb Sb Sb Sb Ta Ta Sb Sb Sb Sb Ta Ta Sb Sb Sb Sb Ta Ta Sb Sb Sb Sb Ta Ta Sb Sb Sb Sb Ta Ta Sb Sb Sb Sb Ta Ta Sb Sb Sb Sb Ta Ta Sb Sb", "substrate_atoms": 84, "positions_from_the_learned_potential_A": [[-0.01, 9.91, 6.64], [-2.47, 7.44, 7.07], [-4.96, 4.96, 9.17], [-2.48, 9.91, 9.21], [0.01, 7.44, 9.21], [-2.48, 7.44, 11.45], [-4.96, 4.96, 11.79], [-2.48, 7.44, 14.51], [-4.96, 4.96, 14.85], [-2.48, 7.44, 17.09], [-0.0, 7.44, 17.09], [-2.48, 9.92, 17.09], [-0.0, 9.92, 19.33], [-2.48, 7.44, 19.67], [-0.0, 9.92, 22.39], [-2.48, 7.44, 22.74], [-4.95, 4.97, 25.03], [-2.43, 4.93, 25.18], [-4.93, 7.43, 24.81], [-2.66, 7.55, 27.21], [-5.04, 5.3, 27.51], [-4.96, 9.91, 6.64], [-7.43, 7.44, 7.07], [-4.96, 9.91, 9.17], [-7.44, 9.91, 9.21], [-4.95, 7.44, 9.21], [-2.48, 12.4, 11.45], [-4.96, 9.92, 11.79], [-2.48, 12.4, 14.51], [-4.96, 9.92, 14.85], [-2.48, 12.4, 17.09], [-4.96, 7.44, 17.09], [-7.44, 9.92, 17.09], [-4.96, 9.92, 19.33], [-7.44, 7.44, 19.67], [-4.96, 9.92, 22.39], [-7.44, 7.44, 22.74], [-4.95, 9.89, 24.94], [-2.47, 9.9, 24.96], [-4.94, 12.38, 24.98], [-7.39, 7.48, 27.12], [-5.02, 9.71, 27.49], [4.95, 4.95, 6.64], [-7.43, 12.39, 7.07], [-9.91, 9.91, 9.17], [2.48, 4.96, 9.21], [-4.95, 12.39, 9.21], [2.48, 2.48, 11.45], [0.0, 0.0, 11.79], [2.48, 2.48, 14.51], [0.0, 0.0, 14.85], [2.48, 2.48, 17.09], [-4.96, 12.4, 17.09], [2.48, 4.96, 17.09], [4.96, 4.96, 19.33], [2.48, 2.48, 19.67], [4.96, 4.96, 22.39], [2.48, 2.48, 22.74], [-4.95, 14.86, 24.99], [-7.44, 9.93, 24.97], [0.01, 2.5, 25.03], [-7.35, 12.37, 27.13], [4.74, 4.91, 27.46], [-0.01, 4.95, 6.64], [-2.47, 2.48, 7.07], [0.0, 4.96, 9.17], [-2.48, 4.96, 9.21], [0.01, 2.48, 9.21], [2.48, 7.44, 11.45], [0.0, 4.96, 11.79], [2.48, 7.44, 14.51], [0.0, 4.96, 14.85], [2.48, 7.44, 17.09], [-0.0, 2.48, 17.09], [-2.48, 4.96, 17.09], [-0.0, 4.96, 19.33], [-2.48, 2.48, 19.67], [-0.0, 4.96, 22.39], [-2.48, 2.48, 22.74], [0.03, 4.95, 24.86], [2.47, 4.98, 24.84], [-0.03, 7.41, 25.19], [2.5, 7.3, 27.19], [0.57, 4.82, 27.81], [-2.07, 5.49, 43.76], [0.79, 2.63, 43.53], [-1.94, 2.88, 42.58], [-7.58, 11.0, 41.47], [-0.37, 1.3, 40.91], [-1.2, 4.62, 40.46], [-3.76, 4.7, 38.53], [-0.88, 1.83, 38.2], [-1.1, 4.53, 37.53], [-9.27, 10.2, 36.34], [0.43, 2.98, 35.68], [-2.89, 3.83, 35.35], [-9.16, 10.11, 33.43], [-0.1, 3.51, 32.99], [-2.8, 3.73, 32.37], [1.49, 1.95, 31.34], [-1.19, 2.15, 30.41], [-2.15, 5.53, 30.16], [-5.79, 11.69, 43.76], [-2.93, 8.83, 43.53], [-5.66, 9.08, 42.58], [-1.38, 7.28, 41.47], [-4.08, 7.5, 40.91], [-4.92, 10.82, 40.46], [-7.48, 10.9, 38.53], [-4.6, 8.03, 38.2], [-4.82, 10.73, 37.53], [-3.07, 6.49, 36.34], [-3.29, 9.18, 35.68], [-6.6, 10.03, 35.35], [-2.97, 6.38, 33.43], [-3.79, 9.72, 33.0], [-6.49, 9.94, 32.41], [-2.25, 8.13, 31.33], [-4.96, 8.39, 30.41], [-5.82, 11.75, 30.24], [0.4, 7.97, 43.76], [3.26, 5.11, 43.53], [0.54, 5.36, 42.58], [-5.1, 13.47, 41.47], [2.11, 3.78, 40.91], [1.28, 7.1, 40.46], [-1.28, 7.18, 38.53], [1.6, 4.31, 38.2], [1.38, 7.01, 37.53], [-6.79, 12.68, 36.34], [2.91, 5.46, 35.68], [-0.41, 6.31, 35.35], [-6.68, 12.6, 33.44], [2.37, 5.99, 32.97], [-0.32, 6.2, 32.35], [3.94, 4.42, 31.31], [1.21, 4.66, 30.3], [0.3, 8.01, 30.12], [-8.27, 9.21, 43.76], [-5.41, 6.35, 43.53], [-3.18, 11.56, 42.58], [-3.86, 4.8, 41.47], [-1.61, 9.98, 40.91], [-7.4, 8.34, 40.46], [-5.0, 13.38, 38.53], [-2.12, 10.51, 38.2], [-7.3, 8.25, 37.53], [-0.59, 8.96, 36.34], [-5.77, 6.7, 35.68], [-4.13, 12.51, 35.35], [-0.49, 8.86, 33.42], [-6.28, 7.23, 32.96], [-4.02, 12.42, 32.39], [-4.72, 5.66, 31.29], [-2.47, 10.81, 30.34], [-8.3, 9.31, 30.17]], "relaxed_positions_A": [[-0.01, 9.91, 6.64], [-2.47, 7.44, 7.07], [-4.96, 4.96, 9.17], [-2.48, 9.91, 9.21], [0.01, 7.44, 9.21], [-2.48, 7.44, 11.45], [-4.96, 4.96, 11.79], [-2.48, 7.44, 14.51], [-4.96, 4.96, 14.85], [-2.48, 7.44, 17.09], [0.0, 7.44, 17.09], [-2.48, 9.92, 17.09], [0.0, 9.92, 19.33], [-2.48, 7.44, 19.67], [0.0, 9.92, 22.39], [-2.48, 7.44, 22.74], [-4.95, 4.98, 25.09], [-2.42, 4.93, 25.19], [-4.92, 7.44, 24.87], [-2.67, 7.62, 27.31], [-5.05, 5.23, 27.55], [-4.96, 9.91, 6.64], [-7.43, 7.44, 7.07], [-4.96, 9.91, 9.17], [-7.44, 9.91, 9.21], [-4.95, 7.44, 9.21], [-2.48, 12.4, 11.45], [-4.96, 9.92, 11.79], [-2.48, 12.4, 14.51], [-4.96, 9.92, 14.85], [-2.48, 12.4, 17.09], [-4.96, 7.44, 17.09], [-7.44, 9.92, 17.09], [-4.96, 9.92, 19.33], [-7.44, 7.44, 19.67], [-4.96, 9.92, 22.39], [-7.44, 7.44, 22.74], [-4.94, 9.91, 24.95], [-2.46, 9.92, 24.93], [-4.95, 12.4, 24.91], [-7.42, 7.46, 27.22], [-4.94, 9.92, 27.45], [4.95, 4.95, 6.64], [-7.43, 12.39, 7.07], [-9.91, 9.91, 9.17], [2.48, 4.96, 9.21], [-4.95, 12.39, 9.21], [2.48, 2.48, 11.45], [0.0, 0.0, 11.79], [2.48, 2.48, 14.51], [0.0, 0.0, 14.85], [2.48, 2.48, 17.09], [-4.96, 12.4, 17.09], [2.48, 4.96, 17.09], [4.96, 4.96, 19.33], [2.48, 2.48, 19.67], [4.96, 4.96, 22.39], [2.48, 2.48, 22.74], [-4.94, 14.87, 25.03], [-7.43, 9.91, 24.95], [0.05, 2.52, 25.06], [-7.28, 12.33, 27.18], [4.82, 4.92, 27.49], [-0.01, 4.95, 6.64], [-2.47, 2.48, 7.07], [0.0, 4.96, 9.17], [-2.48, 4.96, 9.21], [0.01, 2.48, 9.21], [2.48, 7.44, 11.45], [0.0, 4.96, 11.79], [2.48, 7.44, 14.51], [0.0, 4.96, 14.85], [2.48, 7.44, 17.09], [0.0, 2.48, 17.09], [-2.48, 4.96, 17.09], [0.0, 4.96, 19.33], [-2.48, 2.48, 19.67], [0.0, 4.96, 22.39], [-2.48, 2.48, 22.74], [0.03, 4.96, 24.81], [2.46, 5.01, 24.91], [-0.03, 7.4, 25.21], [2.53, 7.34, 27.28], [0.71, 4.75, 28.02], [-2.12, 5.42, 43.96], [0.74, 2.57, 43.73], [-1.99, 2.82, 42.78], [-7.62, 10.93, 41.67], [-0.41, 1.24, 41.11], [-1.25, 4.55, 40.66], [-3.81, 4.63, 38.73], [-0.92, 1.76, 38.4], [-1.14, 4.46, 37.73], [-9.31, 10.14, 36.54], [0.38, 2.92, 35.87], [-2.93, 3.77, 35.55], [-9.21, 10.04, 33.58], [-0.15, 3.41, 33.16], [-2.84, 3.67, 32.53], [1.43, 1.87, 31.45], [-1.23, 2.09, 30.5], [-2.15, 5.44, 30.32], [-5.84, 11.62, 43.96], [-2.98, 8.76, 43.73], [-5.7, 9.01, 42.78], [-1.42, 7.21, 41.67], [-4.13, 7.43, 41.11], [-4.96, 10.75, 40.66], [-7.52, 10.83, 38.73], [-4.64, 7.96, 38.4], [-4.86, 10.66, 37.73], [-3.11, 6.42, 36.54], [-3.33, 9.11, 35.87], [-6.65, 9.96, 35.55], [-3.01, 6.32, 33.58], [-3.83, 9.63, 33.16], [-6.54, 9.87, 32.59], [-2.28, 8.07, 31.46], [-4.98, 8.27, 30.53], [-5.84, 11.65, 30.44], [0.36, 7.9, 43.96], [3.22, 5.05, 43.73], [0.49, 5.29, 42.78], [-5.14, 13.41, 41.67], [2.07, 3.72, 41.11], [1.23, 7.03, 40.66], [-1.33, 7.11, 38.73], [1.56, 4.24, 38.4], [1.34, 6.94, 37.73], [-6.83, 12.62, 36.54], [2.86, 5.39, 35.87], [-0.45, 6.25, 35.55], [-6.74, 12.54, 33.57], [2.37, 5.93, 33.15], [-0.34, 6.12, 32.52], [3.92, 4.37, 31.42], [1.17, 4.59, 30.46], [0.32, 7.91, 30.32], [-8.32, 9.14, 43.96], [-5.46, 6.29, 43.73], [-3.23, 11.49, 42.78], [-3.9, 4.73, 41.67], [-1.65, 9.91, 41.11], [-7.44, 8.27, 40.66], [-5.05, 13.31, 38.73], [-2.16, 10.44, 38.4], [-7.34, 8.18, 37.73], [-0.63, 8.9, 36.54], [-5.81, 6.63, 35.87], [-4.17, 12.44, 35.55], [-0.53, 8.79, 33.58], [-6.32, 7.16, 33.15], [-4.07, 12.34, 32.58], [-4.76, 5.59, 31.47], [-2.51, 10.74, 30.49], [-8.29, 9.16, 30.42]], "largest_force_eV_per_A": 0.074}, "notes_on_the_results": {"warnings": ["The Fermi level has reached r²SCAN's own conduction band, whose carriers hold it back, so the barriers are less sure. The edges are read just behind the relaxed atoms.", "A negative barrier's size isn't reliable, since the edges were corrected after the charge had settled, and the k-mesh misses the band's extremum. It means that there is little or no barrier, and that the other is about the gap.", "TaSb₂ has few states at its Fermi level, which its faces, strain or doping can therefore move, and it's calculated without spin–orbit coupling."]}, "run_times": ["structure search with the learned potential PET-MAD and D3 (156 atoms): 202 s on 16 vCPUs (AMD EPYC).", "r²SCAN+rVV10 potentials and edges of a bulk crystal in our DFT code (7 atoms): 7 s on 16 vCPUs (AMD EPYC).", "HSE06 band edges of a bulk crystal in our DFT code (7 atoms): 10 s on 16 vCPUs (AMD EPYC).", "r²SCAN+rVV10 relaxation of a slab in our DFT code, 3 runs (72 to 156 atoms): 117 to 442 s each on 16 vCPUs (AMD EPYC, Intel Xeon).", "r²SCAN+rVV10 single point of a slab in our DFT code (156 atoms): 417 s on 60 vCPUs (Intel Xeon).", "r²SCAN+rVV10 single point of a slab in our DFT code, 2 runs (72 to 84 atoms): 187 to 257 s each on 16 vCPUs (Intel Xeon)."]}